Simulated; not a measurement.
{"subject": "Segregation of Ta to the Σ3 (110) twist boundary of Mo (bcc)", "series": ["Guests at the Σ3 (110) twist boundary of Mo (bcc), in which the guest changes", "Ta at the grain boundaries of Mo (bcc), in which the boundary changes", "Ta at the Σ3 (110) twist boundary of bcc metals, in which the host changes"], "method": "Plane-wave PAW r²SCAN, at a cutoff of 450 eV, with no spin–orbit coupling, zero-point energy or entropy. The periodic cell has 156 sites and one guest for every 0.84 nm² of the boundary, 9.5 Å from its images. Its size is fixed, and its second boundary, whose atoms are held, is 15.6 Å away. The learned potential PET-MAD proposed forms at the boundary from 27 starts. r²SCAN relaxed 12 of those forms, mostly the likeliest to be lowest. The perfect crystal, in a cell of 128 sites, was searched likewise. The starts had the guest both on sites and in holes, and an atom that it replaces goes to the perfect crystal. The boundary has more symmetry than the whole cell, so some of the forms that were relaxed may be near copies. Only the lowest of any that match is listed. A guest beside a vacancy wasn't tried, and a large one may lie lower there. Relaxations ran to 0.015 eV/Å, looser than the program's default, on 4 k-points with a Gaussian smearing of 0.25 eV. Each energy is a single point on 23 k-points, at a smearing of 0.15 eV, with a search for lower electronic states, extrapolated to no smearing. In those the program solves a few k-points and interpolates to the rest, which isn't its default, and the search's trials take a coarser mesh. The other cells' meshes are about as dense. The other methods are such single points on r²SCAN's lowest structures, scaled to their own volume of Mo: PBEsol (300 eV, lengths × 0.9932) and RPBE (300 eV, lengths × 1.008). Neighbours are an element's atoms up to 1.25 times as far as its nearest. A segregation energy is a form's energy less that of the guest's lowest form in the perfect crystal, so a negative one means that the boundary binds it. Whether the guest would dissolve or precipitate isn't tested.", "known_errors": "In our tests on 14 cases in metals, twice the area moved the lowest segregation energy by 0.04 eV on average (6% of the mean size, and at most 0.20 eV), and the change in the work of separation by 0.05 eV on average (5% of the mean size, and at most 0.39 eV). Harder searches on other potentials found a form over 0.05 eV lower, in the bulk or at the boundary, in none of 40 random cases, and on the faces in 1 of 40.", "lab_check": "This sort missed its lab check, of segregation energies in metals. Differences between guests' enthalpies in one metal were off by 0.43 eV, or 139% of their measured size. The median of three of our higher-energy boundaries stood for a polycrystal. Ours is the lowest site's energy at 0 K, while a measurement is made hot, and averages over many sites.", "clean_boundary": {"method": "r²SCAN", "crystal": "bcc", "sigma": 3, "disorientation_deg": 60.0, "energy_J_m2": 0.673, "excess_volume_A": 0.07, "work_of_separation_J_m2": 5.39, "roomiest_hole_radius_A": 1.93, "roomiest_hole_radius_in_the_bulk_A": 1.76, "repeat_in_coincidence_cells": 1, "found_by": "A search of 2,604 trials on interatomic potentials, ranked by the learned PET-MAD, varied the grains' slide, the boundary's number of atoms and its repeat, at the crystal's composition. r²SCAN relaxed the lowest candidates, and this is the lowest of those that ended soundly, or the simplest that ties with it."}, "in_the_perfect_crystal": [{"form": "in place of Mo", "r²SCAN": {"site_without_the_guest": {"neighbours": "14 Mo at a mean 2.91 Å", "Voronoi_volume_A3": 15.6}, "guest_to_neighbours_A": {"Mo": [2.75, 2.75, 2.75, 2.75, 2.75, 2.75, 2.75, 2.75, 3.15, 3.15, 3.15, 3.15, 3.15, 3.15]}, "guest_Voronoi_volume_A3": 15.9, "largest_move_of_the_host_A": 0.02, "guest_Bader_charge_e": 0.61}}], "at_the_boundary": [{"form": "in place of Mo, 1.1 Å from the plane (the roomiest site)", "r²SCAN": {"site_without_the_guest": {"neighbours": "14 Mo at a mean 2.93 Å", "Voronoi_volume_A3": 16.1}, "guest_to_neighbours_A": {"Mo": [2.76, 2.76, 2.76, 2.77, 2.78, 2.78, 2.79, 2.82, 3.14, 3.16, 3.16, 3.17, 3.19, 3.21]}, "guest_Voronoi_volume_A3": 16.5, "largest_move_of_the_host_A": 0.03, "guest_Bader_charge_e": 0.61, "segregation_energy_eV": 0.06}}, {"form": "in place of Mo, 3.4 Å from the plane (the tightest site)", "r²SCAN": {"site_without_the_guest": {"neighbours": "14 Mo at a mean 2.91 Å", "Voronoi_volume_A3": 15.6}, "guest_to_neighbours_A": {"Mo": [2.73, 2.74, 2.75, 2.75, 2.75, 2.75, 2.75, 2.79, 3.15, 3.15, 3.15, 3.15, 3.16, 3.16]}, "guest_Voronoi_volume_A3": 16.0, "largest_move_of_the_host_A": 0.04, "guest_Bader_charge_e": 0.61, "segregation_energy_eV": 0.06}}], "lowest_form": {"segregation_energy_eV": {"r²SCAN": 0.06, "PBEsol": 0.06, "RPBE": 0.06}, "agreement": "The methods agree on the sign. In r²SCAN, PBEsol and RPBE the guest prefers the bulk. They span 0.00 eV, or 0% of the largest."}, "cohesion": {"method": "The cell is parted at the weakest cut that was found for the clean boundary (others may be as weak) by 13 Å of vacuum, with a dipole correction, and relaxed. The change in the work of separation is the guest's energy on the faces less that in its lowest form at the boundary (Rice and Wang's measure), so a positive one strengthens it and a negative one embrittles it. This is ideal brittle parting, with no plasticity, and it matters only as far as the guest gathers there. r²SCAN relaxed 2 of the potential's forms on the faces.", "lab_check": "This sort passed its lab check, of the sign of a guest's effect on cohesion in metals. Most of those measurements are loose, and the size of the change is unchecked.", "with_the_guest_in_its_lowest_form_on_or_just_under_either_face": {"form": "in place of Mo, in the outermost plane of a face", "r²SCAN": {"site_without_the_guest": {"neighbours": "10 Mo at a mean 2.87 Å"}, "guest_to_neighbours_A": {"Mo": [2.75, 2.75, 2.76, 2.76, 2.76, 2.76, 3.14, 3.14, 3.15, 3.15]}, "largest_move_of_the_host_A": 0.03, "guest_Bader_charge_e": 0.45, "change_in_work_function_eV": 0.01, "segregation_energy_eV": 0.02}, "change_in_work_of_separation_eV_per_guest": {"r²SCAN": -0.04, "PBEsol": -0.08, "RPBE": -0.04}, "at_this_coverage": {"r²SCAN": {"J_m2": -0.01, "percent_of_the_clean_work": -0.1}}, "agreement": "In PBEsol it lowers the work of separation of the boundary. In r²SCAN and RPBE the value is within 0.05 eV of zero. They span 0.04 eV, or 50% of the largest."}, "with_the_guest_left_where_that_cut_finds_it": "the same form"}, "structure": {"about": "The lowest form at the boundary, relaxed in r²SCAN, in Å, from the guest outwards. The boundary is normal to z.", "cell": [[7.718, 5.457, 0.0], [-7.718, 5.457, 0.0], [-1.294, -1.03, 29.101]], "atoms": "Ta 0.00 0.00 0.00; Mo 0.00 -2.76 -0.01; Mo -2.60 -0.92 -0.08; Mo 0.00 2.76 -0.01; Mo 2.60 0.96 -0.08; Mo 1.29 0.88 2.30; Mo 1.29 -0.90 -2.29; Mo -1.29 0.93 -2.29; Mo -1.29 -0.97 2.31; Mo 2.58 -1.78 -0.08; Mo -2.58 1.83 -0.08; Mo -1.28 1.76 2.30; Mo -1.29 -1.80 -2.28; Mo 1.29 1.83 -2.28; Mo 1.28 -1.86 2.29; Mo 1.28 3.60 2.29; Mo 3.86 -0.04 2.23; Mo -3.87 -0.03 2.23; Mo 1.28 -3.63 -2.28; Mo -3.86 0.02 -2.29; Mo 3.86 0.02 -2.29; Mo -1.28 3.66 -2.28; Mo 0.00 -0.05 4.50; Mo 0.00 0.02 -4.50; Mo -1.28 -3.70 2.29; Mo -1.28 4.49 2.30; Mo -3.86 2.70 2.22; Mo 5.14 -0.91 -0.08; Mo -5.13 0.95 -0.08; Mo 0.00 2.68 4.50; Mo -3.86 -2.76 2.23; Mo 3.86 -2.71 -2.29; Mo -2.58 0.87 4.49; Mo 0.00 -2.71 -4.50; Mo 1.29 4.56 -2.28; Mo 2.57 -0.96 4.49; Mo 3.86 2.75 -2.30; Mo -2.57 -0.90 -4.51; Mo 0.00 2.75 -4.50; Mo 2.57 0.93 -4.51; Mo 0.00 -2.78 4.50; Mo -5.13 -1.78 -0.08; Mo 5.13 1.82 -0.08; Mo 0.00 -5.45 -0.01; Mo 2.57 1.77 4.48; Mo 2.57 -1.80 -4.50; Mo -2.58 -1.86 4.48; Mo -2.57 1.83 -4.50; Mo -2.58 3.60 4.49; Mo 2.57 3.66 -4.51; Mo 5.14 0.87 4.49; Mo 6.43 0.93 -2.28; Mo 1.29 0.87 6.71; Mo -6.44 0.87 2.29; Mo -5.14 -0.96 4.49; Mo -1.29 -0.96 6.71; Mo 5.15 -0.90 -4.51; Mo -5.14 0.93 -4.51; Mo 1.28 -0.89 -6.74; Mo -1.28 0.92 -6.73; Mo -5.15 1.77 4.49; Mo -1.29 1.77 6.71; Mo 1.29 -1.86 6.71; Mo 5.15 1.83 -4.51; Mo 0.00 5.47 -4.50; Mo -1.28 -1.80 -6.73; Mo 1.29 1.84 -6.74; Mo 1.29 3.59 6.71; Mo 3.86 -0.04 6.70; Mo -3.86 -0.05 6.70; Mo 1.29 -3.62 -6.73; Mo -3.86 0.02 -6.73; Mo 3.86 0.02 -6.73; Mo -1.29 -3.69 6.71; Mo -1.28 3.65 -6.73; Mo -1.29 4.50 6.71; Mo -3.86 2.68 6.70; Mo -3.86 -2.77 6.71; Mo -3.86 2.74 -6.74; Mo 3.86 2.75 -6.74; Mo 1.29 4.57 -6.74; Mo -7.72 -0.05 4.50; Mo 0.00 -0.04 8.94; Mo 0.00 0.02 -8.97; Mo 0.00 2.69 8.94; Mo -6.43 0.87 6.71; Mo -2.58 0.86 8.94; Mo 2.57 -0.96 8.94; Mo 0.00 -2.77 8.94; Mo 6.44 0.92 -6.73; Mo -2.57 -0.90 -8.96; Mo 0.00 -2.71 -8.97; Mo 2.57 0.93 -8.96; Mo 0.00 2.74 -8.97; Mo 2.57 1.77 8.94; Mo -2.58 -1.87 8.94; Mo 2.57 -1.80 -8.96; Mo -2.57 1.83 -8.96; Mo -2.58 3.59 8.94; Mo 2.57 3.66 -8.96; Mo 5.14 0.86 8.94; Mo -5.15 -0.96 8.94; Mo -5.14 0.93 -8.96; Mo 5.15 -0.90 -8.96; Mo -5.15 1.77 8.94; Mo 5.15 1.83 -8.96; Mo 0.00 5.47 -8.97; Mo -1.29 -0.95 11.15; Mo 1.29 0.86 11.16; Mo 1.29 -0.90 -11.19; Mo -1.28 0.93 -11.19; Mo -1.29 1.77 11.15; Mo 1.29 -1.87 11.16; Mo -1.28 -1.80 -11.19; Mo 1.29 1.83 -11.19; Mo 1.29 3.59 11.16; Mo 3.85 -0.04 11.16; Mo -3.86 -0.04 11.16; Mo -7.72 -0.04 8.94; Mo -1.29 -3.68 11.15; Mo -3.86 0.01 -11.18; Mo 3.86 0.01 -11.18; Mo 1.29 -3.62 -11.19; Mo -1.28 3.66 -11.19; Mo 3.85 -2.77 11.16; Mo -3.86 -2.77 11.16; Mo -3.86 2.74 -11.18; Mo 3.86 2.74 -11.18; Mo 1.29 4.56 -11.19; Mo 6.43 -0.95 11.15; Mo -6.43 0.86 11.16; Mo 6.44 0.93 -11.19; Mo -0.01 -0.03 13.35; Mo 0.00 0.03 -13.45; Mo -0.01 2.70 13.35; Mo -2.57 0.86 13.36; Mo -0.01 -2.76 13.35; Mo -2.58 -0.91 -13.38; Mo 2.58 0.94 -13.39; Mo 2.57 -0.97 13.42; Mo 0.00 -2.70 -13.45; Mo -2.57 -1.87 13.36; Mo 0.00 2.76 -13.45; Mo -2.58 1.82 -13.38; Mo 2.58 -1.79 -13.39; Mo 2.57 1.76 13.42; Mo -2.57 3.59 13.36; Mo 2.58 3.67 -13.39; Mo 5.15 0.86 13.36; Mo 5.14 -0.91 -13.38; Mo -5.13 0.94 -13.39; Mo -5.15 -0.97 13.42; Mo -0.01 -5.49 13.35; Mo 5.14 1.82 -13.38; Mo -5.15 1.76 13.42; Mo 0.00 5.49 -13.45"}, "run_times": ["relaxations with the learned potential PET-MAD, which propose the guest's sites, 3 runs (128 to 156 atoms): 104 to 264 s each on 16 vCPUs (AMD EPYC, Intel Xeon).", "r²SCAN relaxation, 18 runs (128 to 156 atoms): 153 to 1,247 s each on 8 vCPUs (AMD EPYC, AMD EPYC 9755, Intel Xeon).", "r²SCAN single point, with a search for lower electronic states, in the DFT code, 9 runs (128 to 156 atoms): 340 to 3,810 s each on 16 vCPUs (AMD EPYC, Intel Xeon).", "r²SCAN single point, with a search for lower electronic states, in the DFT code, 2 runs (128 to 156 atoms): 33 to 82 s each on one H200.", "PBEsol stresses of the perfect crystal, for its lattice, in the DFT code (1 atoms): 5 s on 16 vCPUs (AMD EPYC).", "PBEsol single point, with a search for lower electronic states, in the DFT code, 3 runs (128 to 156 atoms): 24 to 29 s each on one H200.", "PBEsol single point, with a search for lower electronic states, in the DFT code, 2 runs (128 to 156 atoms): 144 to 367 s each on 16 vCPUs (AMD EPYC, Intel Xeon).", "RPBE stresses of the perfect crystal, for its lattice, in the DFT code (1 atoms): 4 s on 16 vCPUs (AMD EPYC).", "RPBE single point, with a search for lower electronic states, in the DFT code, 3 runs (128 to 156 atoms): 18 to 30 s each on one H200.", "RPBE single point, with a search for lower electronic states, in the DFT code, 2 runs (128 to 156 atoms): 100 to 385 s each on 16 vCPUs (AMD EPYC, Intel Xeon).", "r²SCAN relaxation (156 atoms): 14 s on one H200.", "r²SCAN relaxation, 3 runs (156 atoms): 283 to 673 s each on 16 vCPUs (AMD EPYC, Intel Xeon).", "r²SCAN single point, with a search for lower electronic states, in the DFT code, in which at least one calculation stopped for want of memory, 2 runs: 171 to 411 s each on 16 vCPUs (AMD EPYC, Intel Xeon).", "r²SCAN single point, with a search for lower electronic states, in the DFT code, 2 runs (156 atoms): 1,139 to 1,904 s each on 32 vCPUs (AMD EPYC, Intel Xeon).", "PBEsol single point, with a search for lower electronic states, in the DFT code (156 atoms): 32 s on one H100.", "RPBE single point, with a search for lower electronic states, in the DFT code (156 atoms): 32 s on one H100."]}